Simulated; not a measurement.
{"film": "amorphous Ga–Zn oxide (Ga:Zn = 1:2)", "defect": "an added N₂ molecule", "series": "N₂ molecules in amorphous Ga–Zn oxide (Ga:Zn = 1:2), from site to site", "method": "Plane-wave PAW DFT in our DFT code, at the one k-point (¼, ¼, ¼) and at the film's own fixed lattice. r²SCAN found the structures, with the middle of a smooth cutoff at 330 eV in the searches and then at 540 eV. HSE06, DD-PBE0 and HISS are single points at those structures, at 510 eV. DD-PBE0 has 1/ε∞ = 0.302 of exact exchange, by the film's calculated ε∞, and HISS is a double range-separated hybrid. An even number of electrons was relaxed without spin, and then tested for a lower magnetic state in r²SCAN, but not in the hybrids. \"HSE06, relaxed\" is no single point, but has each structure converged again in HSE06. At each charge DFT relaxed starting structures about the site. Where a first round of those gave a form of the wanted sort, with an even number of electrons, a learned potential proposed more. The lowest form of that sort was taken, which needn't be the lowest in the cell. Where hops were searched, it then settled, step by step, into any lower minimum that it reaches with its charge kept, either over less than 0.2 eV or, if that minimum is no hop away, by a way no higher than its lowest hop. The film wasn't annealed about it. Only whole, neutral N₂ was searched. The first starts lay within about 3.5 Å of the chosen O, and were followed wherever they relaxed to. No dispersion correction was added, which would lower a molecule's energy in the film. Its turning and rattling are treated as harmonic vibrations, which is crude in a wide void. A hop moves the defect by over 1.5 Å, or changes which anions are bonded to each other. It keeps its charge all the way, and in r²SCAN has a barrier back of at least 0.15 eV. Ways on which the charge leaves for a band weren't aimed at, and don't count. A hop may only cross the void that it's in, and leaving that can take several times as much, so the lowest doesn't show how mobile it is. It starts beside its cell's widest void, so the barriers to leaving that are probably higher than those between narrower places. A hop's barrier is r²SCAN's highest saddle over the start, with no zero-point energy or correction for images. Where it has several, those within 0.1 eV of that one were tested too, and some lower ones, as where its prefactor is large. Its rate adds the waiting time over any of them that lengthens the wait by a quarter or more in some method. An untested one may still be the slowest. A rate is along that one way, and counts no time in any minimum but the start. A hop's end may fall further. A single hop may be undone, so these aren't the activation energies of diffusion. Climbing-image nudged elastic bands (NEBs) ran towards the likeliest neighbouring minima. A saddle was sought at each hump, and any that converged was relaxed down both sides, until saddles, or NEBs with no hump, joined the two ends, or a few rounds had run. The lowest hops found are given, with each sort of end in turn. Rates are from harmonic transition-state theory with quantum modes and no thermal expansion, times Skodje and Truhlar's tunnelling factor for a parabolic barrier. A prefactor is one saddle's rate divided by exp(−barrier/kT), so it includes the zero-point energy, which the barrier leaves out. Every method's rate has r²SCAN's prefactor, in which any other mode within 15 cm⁻¹ of zero counts as 15. The modes are the whole cell's, at the lower cutoff. Structures and charges are r²SCAN's. A way that was still unjoined after a few rounds of NEBs was dropped, unless those put it under every joined hop, in which case more were run. In, Ga and Zn count as bonded to O, F or N within 2.65, 2.35 and 2.5 Å, and to Cl within 0.35 more. Two anions are bonded within 2.1 Å, or 2.3 with Cl. A metal's count of O leaves out an added O₂. Its bond to O is broken or made if it passes that length by 0.15 Å on both sides.", "film's_making": "The film is modelled by 7 cubic, periodic and stoichiometric cells of 156 atoms, with no surface and no hydrogen of their own. A learned potential cooled each from a melt, at 30 K/ps from 1,900 to 700 K, at no pressure. Most compositions were cooled more slowly, but those like this one then tend to crystallise. 1 more of this film's cells was dropped for beginning to crystallise. r²SCAN relaxed the cells to zero pressure, though a cube keeps a shear stress of about 1 GPa, and aged them: it put a vacancy (neutral, and +2) or a proton at each O, or a hydride beside each metal atom, relaxed, undid that and relaxed again, and kept any form that was over 0.04 eV lower with no O–O or metal–metal bond. A wider search can still find lower ones. A sputtered or ALD film isn't made so, and its structure may differ.", "known_errors": "At 14 sites of seven such defects in two compositions, r²SCAN's search was repeated with about twice the starts and paths. Two, of F and Cl in an O's place, found lower starts and hadn't ended. Of the others' 14 lowest barriers, eight stayed within 0.05 eV, and six fell, by 3 to 23%, so a lower hop is often missed. Converged again in cells four times as large, in r²SCAN at the lower cutoff, 13 barriers moved by 0.06 eV (root mean square; 4% of their mean), and one of them by about 20%. Another, which moves 26 atoms, didn't converge there. At the same structures, 94 r²SCAN barriers, none of them O₂'s, differed in VASP by 0.05 eV (root mean square; 4% of their mean), and the oxide ion's by 9%. Against the RPA at the same structures, 131 barriers of F, Cl, N₂ and the oxide ion differed by 8% in r²SCAN, 4% in HSE06, 5% in DD-PBE0 and 14% in HISS (root mean squares, over their mean of 1.3 eV). These defects' prefactors weren't tested, and nor was the harmonic approximation.", "lab_check": "We know of no measured barrier or rate that is surely this defect's, so these values are unchecked.", "cell": {"atoms": "Ga24 Zn48 O84", "side_Å": 12.56, "film's_density_g/cm³": 5.14}, "site": "cell 4, site 80, an O that was chosen beside its cell's widest void", "charges": [{"charge": "0", "start": {"it_is": "an N₂ molecule", "bonds": ["N–N at 1.094 Å"], "its_anions": [{"atom": "N", "its_metals_(and_how_many_O_each_has)": "none", "Bader_charge_e": -0.02}, {"atom": "N", "its_metals_(and_how_many_O_each_has)": "none", "Bader_charge_e": -0.02}]}, "search": "12 relaxations at neighbouring places, 16 NEBs and 8 saddles, some of which may be the same", "hops": [{"hop": "N₂ moves to another place", "its_move_Å": 5.31, "saddles_on_the_way": 2, "film's_change": {"furthest_move": "N by 5.77 Å", "move_over_0.5_Å": "2 N and 1 Zn", "bonds_broken": "4 Zn–O", "bonds_made": "3 Zn–O"}, "saddle": {"its_unstable_mode_moves_most": "N", "bonds": ["N–N at 1.101 Å"], "its_anions": [{"atom": "N", "its_metals_(and_how_many_O_each_has)": "Zn at 2.38 Å (3 O)", "Bader_charge_e": -0.09}, {"atom": "N", "its_metals_(and_how_many_O_each_has)": "Zn at 2.34 Å (4 O)", "Bader_charge_e": -0.05}], "atoms_within_3.5_Å_of_the_moving_N_xyz": "N 0.00 0.00 0.00; N -0.70 -0.82 -0.25; Zn -1.33 0.61 1.88; O -0.06 -0.69 2.49; O 1.51 1.69 -1.41; Ga 1.67 0.05 -2.11; O 0.12 -0.85 -2.59; O -2.27 1.50 0.42; Zn -1.02 2.48 -0.80; Zn -0.41 -2.39 1.45; Zn 1.90 2.38 0.31; O 0.45 -3.09 -0.26; O 0.05 3.06 0.73; O 2.85 -0.96 -1.08; Ga -1.45 0.07 -2.94; O -0.96 1.85 -2.60; Zn 1.73 0.13 3.03", "imaginary_wavenumber_cm⁻¹": 77}, "end": {"it_is": "an N₂ molecule", "bonds": ["N–N at 1.102 Å"], "its_anions": [{"atom": "N", "its_metals_(and_how_many_O_each_has)": "none", "Bader_charge_e": -0.08}, {"atom": "N", "its_metals_(and_how_many_O_each_has)": "Zn at 2.36 Å (3 O)", "Bader_charge_e": -0.09}]}, "end_over_the_start_eV": {"r²SCAN": 1.86, "HSE06": 2.09, "DD-PBE0": 2.12, "HISS": 2.22, "HSE06, relaxed": 2.08}, "barrier_eV": {"r²SCAN": 2.01, "HSE06": 2.22, "DD-PBE0": 2.25, "HISS": 2.35, "HSE06, relaxed": 2.22}, "barrier's_range_across_methods": {"eV": 0.34, "percent_of_their_mean": 15}, "zero-point_change_eV": -0.02, "rates": {"100 °C": {"prefactor_THz": 0.2, "log10_of_the_rate_per_second": {"r²SCAN": -15.8, "HSE06": -18.7, "DD-PBE0": -19.1, "HISS": -20.4, "HSE06, relaxed": -18.6}, "range_in_decades": 4.6}, "250 °C": {"prefactor_THz": 0.16, "log10_of_the_rate_per_second": {"r²SCAN": -8.1, "HSE06": -10.2, "DD-PBE0": -10.5, "HISS": -11.4, "HSE06, relaxed": -10.1}, "range_in_decades": 3.3}, "400 °C": {"prefactor_THz": 0.15, "log10_of_the_rate_per_second": {"r²SCAN": -3.9, "HSE06": -5.5, "DD-PBE0": -5.7, "HISS": -6.4, "HSE06, relaxed": -5.4}, "range_in_decades": 2.6}}}], "barriers_of_the_other_hops_that_were_found,_in_r²SCAN_at_the_lower_cutoff_eV": [2.28, 3.21, 3.33]}], "note_on_the_runs": "A run of rough relaxations has up to four, with the time of all and the steps of the longest.", "run_times": ["rough r²SCAN relaxations of a search, in our DFT code, 3 runs (158 atoms): 426 to 1,207 s each on 4 vCPUs (AMD EPYC, Intel Xeon).", "rough r²SCAN bands, with their saddles and descents, in our DFT code, 16 runs (158 atoms): 275 to 3,749 s each on 4 vCPUs (AMD EPYC, Intel Xeon).", "r²SCAN saddle search and single point, in our DFT code (158 atoms): 650 s on 8 vCPUs (Intel Xeon).", "single points in HSE06, DD-PBE0, HISS, with the search for lower states, in our DFT code, 2 runs (158 atoms): 38 to 39 s each on one H100.", "HSE06 saddle search and single point, in our DFT code (158 atoms): 33 s on one H100.", "r²SCAN relaxation and single point, in our DFT code (158 atoms): 460 s on 8 vCPUs (Intel Xeon).", "HSE06 relaxation and single point, in our DFT code (158 atoms): 28 s on one H100.", "the whole cell's rough r²SCAN force constants, by finite differences, in our DFT code, 2 runs (158 atoms): 164 to 184 s each on one H100."]}